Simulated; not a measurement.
{"reaction": "RhCl(PF3)2 + SiH2Cl2 → RhH(PF3)2 + SiHCl3", "what": "Exchange of ligands in the gas: Cl on Rh changes places with H on the Si of SiH2Cl2.", "about": "One reaction of two uncharged molecules in the gas. The first is a precursor for atomic layer or chemical vapour deposition, a fragment of one or the product of its earlier exchanges, and the other a co-reactant, etchant, by-product or radical that it may meet. Such reactions run where doses overlap, and are only analogues of those on a surface. The reaction was listed by rule, so the same pair may react faster in another way, and its molecules may never have been made. Each is taken as a monomer, though some, such as BH3 and many of Al's, dimerise. Formulas show which atoms are joined, and no multiple bonds.", "method": {"program": "PySCF 2.15.1, in Gaussian basis sets with density fitting. Elements beyond Kr have scalar-relativistic core potentials, and lighter ones no relativity.", "search": "The learned potential OrbMol-v2 searched each molecule's shapes, conformers and spins. It sought the path from random guesses with the bonds half made, and by drawing the free molecules together, and followed each saddle down on both sides. Isomers of one complex are taken to interconvert freely.", "structures": "The lowest few forms of each molecule and the lowest path's saddles were relaxed in ωB97X-D3(BJ), in def2-TZVP with def2-SVP on C and H. So were that path's intermediates, and the reactants' complex and the deepest one where the potential binds them by over 34 kJ/mol, in one whole spin. That functional also gave the harmonic vibrations (by finite differences), the dipoles, the Mayer bond orders and the Hirshfeld charges, whose free atoms are spherical, spin-restricted Hartree–Fock ones.", "energies": "Single points on those structures in def2-TZVPD, with no counterpoise correction. ωB97M-V is the main method, and each molecule has the spin that is lowest in it. Open shells are unrestricted, and so is a singlet saddle, pair's complex or molecule with a partly filled d shell, where ωB97X-D3(BJ) finds that lower. Those states were tested for stability only in that functional, from which the others start. The d⁰ molecules of Cr, Ru and Os were tested too, unless a doubt says otherwise, but are taken as open shells only where all four functionals prefer that by 8 kJ/mol or more, since exact exchange favours it. Other singlet molecules are restricted and untested. r²SCAN has no exact exchange, and usually puts barriers too low. Spin–orbit coupling is left out, but for the levels of free O, OH and halogen atoms, which are from separate first-order PBE0 runs in our DFT code.", "CCSD(T)": "On restricted Hartree–Fock orbitals with a frozen core, in def2-TZVPP, plus MP2's change on going to def2-QZVPP. It isn't extrapolated to a complete basis. Transition metals' outer s and p shells, and the d shells of Ga to Br and In to I, are correlated in these valence bases with no counterpoise correction, which overbinds their saddles and complexes (by up to 26 kJ/mol, or 39%, in a few tests in MP2).", "thermal_terms": "Ideal gases at 1 bar, of rigid rotors with unscaled harmonic vibrations, each in one conformer. The entropy of modes under about 100 cm⁻¹ is damped by Grimme's formula. All the methods share these terms.", "rates": "Transition-state theory from the free reactants over each saddle, with Eckart's tunnelling. That is in series with their meeting, as hard spheres 5 Å across, and with the products' parting, by detailed balance with such a meeting (or for a single product, with its falling apart at kT/h). They're forward rates, in the limit of high pressure, with any complex in a steady state. An error of 10 kJ/mol changes one eightfold at 300 °C. The shared entropies' error can be tenfold too, and isn't in the spread."}, "known_errors": ["Against measurements on small molecules, ωB97M-V missed three of our five marks. Its reaction enthalpies are off by 7 kJ/mol on average (8%) in 27 cases with no transition metal, which passed, and by 20 (24%) in 14 with one, which missed. Its 16 rates of abstraction are off threefold on average, which passed. Its 12 other rates are off twentyfold, and their changes between like cases by 106%, which missed. The worst are its only two of transition metals: Ti(NMe2)4 with NH3 is ten million times too slow, for no known reason, and Fe(CO)4 with H2, which changes spin, 20,000 times too fast. Its 20 activation energies are off by 7 kJ/mol (42%), which missed. In that order CCSD(T), which lacks that Ti case, is off by 6%, 16%, elevenfold, eightfold and 21%. Four more cases have no calculated rate. Nearly all the rates are of silanes and germanes, and none is of Mo, W, Ru, Rh or Ir, nor of an exchange between centres, a silylation, an addition to an oxo or a transfer of O.", "In 47 random cases with a rate, most of them small, a separate search from other random starts gave one over ten times higher in 1 (2%), by 300,000 times, and over ten times lower in 2.", "DFT refines only the potential's lowest saddle for a stage, unless that fails. "], "molecules": {"RhCl(PF3)2": {"spin": "singlet", "reacting_bonds": ["Rh–Cl 2.26 Å, order 0.86"], "charges_e": ["Rh +0.13"], "dipole_D": 2.99, "symmetry_number": 1}, "SiH2Cl2": {"spin": "singlet", "reacting_bonds": ["Si–H 1.47 Å, order 0.94"], "charges_e": ["Si +0.35"], "dipole_D": 1.23, "symmetry_number": 2}, "RhH(PF3)2": {"spin": "singlet", "reacting_bonds": ["Rh–H 1.63 Å, order 0.71"], "charges_e": ["Rh +0.07"], "dipole_D": 2.06, "symmetry_number": 1}, "SiHCl3": {"spin": "singlet", "reacting_bonds": ["Si–Cl 2.03 Å, order 1.22"], "charges_e": ["Si +0.35"], "dipole_D": 0.83, "symmetry_number": 3}}, "reaction_enthalpy_at_298_K_kJ_mol": {"ωB97M-V": -3.9, "PW6B95-D3(BJ)": 2.6, "PBE0-D3(BJ)": 1.6, "r²SCAN-D4": 11.2, "CCSD(T)": 8.3, "range": "15.1 kJ/mol, of values near zero", "signs": "differ"}, "of_which_zero_point_kJ_mol": -3.0, "reaction_entropy_at_298_K_J_mol_K": 0.3, "ωB97M-V_reaction_free_energy_at_1_bar_kJ_mol": {"100 °C": -4.4, "200 °C": -5.1, "300 °C": -6.0, "400 °C": -7.0}, "paths": [{"whole_spin": "singlet", "tries": 128, "path": "The lowest found. A lower one may exist.", "stages": [{"imaginary_mode_cm-1": "41i", "enthalpy_over_the_free_reactants_at_298_K_kJ_mol": {"ωB97M-V": -62.9, "PW6B95-D3(BJ)": -61.1, "PBE0-D3(BJ)": -65.3, "r²SCAN-D4": -59.8, "range": "5.5 kJ/mol, 9% of their mean size", "signs": "agree"}, "of_which_zero_point_kJ_mol": 3.8, "entropy_at_298_K_J_mol_K": -183.9, "parting": ["Rh–Cl 2.32 Å, order 0.69", "Si–H 1.54 Å, order 0.63"], "forming": ["Rh–H 1.73 Å, order 0.31", "Si–Cl 3.01 Å, order 0.13"], "other_bonds_between_the_two": ["Rh–Si 2.81 Å, order 0.26"], "charge_on_the_first_reactants_atoms_e": -0.04, "structure_Å": "Rh 0.00 0.00 0.00; Cl 0.96 -1.85 1.03; F -1.94 2.53 -0.04; P -0.98 1.67 -0.90; F -1.91 1.44 -2.12; F -0.09 2.82 -1.48; F -2.13 -1.22 2.02; P -1.85 -0.97 0.53; F -2.11 -2.38 -0.04; F -3.20 -0.30 0.14; Cl 3.79 2.04 -0.44; Si 2.80 0.31 0.00; H 1.44 0.84 -0.50; H 2.99 0.03 1.42; Cl 3.43 -1.12 -1.28"}, {"imaginary_mode_cm-1": "38i", "enthalpy_over_the_free_reactants_at_298_K_kJ_mol": {"ωB97M-V": -54.3, "PW6B95-D3(BJ)": -55.6, "PBE0-D3(BJ)": -59.2, "r²SCAN-D4": -57.0, "range": "4.9 kJ/mol, 9% of their mean size", "signs": "agree"}, "of_which_zero_point_kJ_mol": 1.6, "entropy_at_298_K_J_mol_K": -196.8, "parting": ["Rh–Cl 2.38 Å, order 0.54", "Si–H 2.79 Å, order 0.00"], "forming": ["Rh–H 1.59 Å, order 0.80", "Si–Cl 2.21 Å, order 0.78"], "other_bonds_between_the_two": ["Rh–Si 2.47 Å, order 0.62", "P–H 2.27 Å, order 0.14"], "charge_on_the_first_reactants_atoms_e": 0.12, "structure_Å": "Rh 0.00 0.00 0.00; Cl 1.13 1.26 -1.68; F -2.64 -1.69 -1.12; P -1.18 -1.28 -1.46; F -1.40 -0.79 -2.92; F -0.61 -2.70 -1.77; F -2.48 -0.99 1.78; P -1.13 -0.23 1.78; F -1.61 1.07 2.47; F -0.47 -0.93 3.00; Cl -0.71 3.69 -2.29; Si -0.65 2.24 -0.81; H 0.77 0.82 1.12; H -0.32 2.98 0.40; Cl -2.65 1.67 -0.86"}], "lowest_complexes_found": [{"what": "an intermediate that of the reacting bonds has only the old Rh–Cl and the new Rh–H", "enthalpy_over_the_free_reactants_at_298_K_kJ_mol": {"ωB97M-V": -93.6, "PW6B95-D3(BJ)": -89.0, "PBE0-D3(BJ)": -97.3, "r²SCAN-D4": -100.2, "range": "11.2 kJ/mol, 12% of their mean size", "signs": "agree"}, "entropy_at_298_K_J_mol_K": -173.0, "parting": ["Rh–Cl 2.30 Å, order 0.87", "Si–H 2.11 Å, order 0.19"], "forming": ["Rh–H 1.59 Å, order 0.74", "Si–Cl 3.10 Å, order 0.06"], "other_bonds_between_the_two": ["Rh–Si 2.25 Å, order 0.96"], "charge_on_the_first_reactants_atoms_e": 0.09}, {"what": "the reactants' complex", "enthalpy_over_the_free_reactants_at_298_K_kJ_mol": {"ωB97M-V": -82.8, "PW6B95-D3(BJ)": -81.1, "PBE0-D3(BJ)": -88.8, "r²SCAN-D4": -88.7, "range": "7.7 kJ/mol, 9% of their mean size", "signs": "agree"}, "entropy_at_298_K_J_mol_K": -176.2, "parting": ["Rh–Cl 2.31 Å, order 0.81", "Si–H 1.82 Å, order 0.35"], "forming": ["Rh–H 1.63 Å, order 0.59", "Si–Cl 3.02 Å, order 0.08"], "other_bonds_between_the_two": ["Rh–Si 2.31 Å, order 0.84"], "charge_on_the_first_reactants_atoms_e": 0.09}]}], "rates": {"°C": [100, 200, 300, 400], "log10_rate_constant_cm3_per_molecule_and_s": {"ωB97M-V": [-9.8, -10.7, -11.5, -12.1], "PW6B95-D3(BJ)": [-10.1, -10.6, -11.4, -12.1], "PBE0-D3(BJ)": [-10.0, -10.3, -11.1, -11.8], "r²SCAN-D4": [-11.2, -10.9, -11.4, -12.0], "range": [1.4, 0.6, 0.4, 0.3]}, "ωB97M-V_log10_chance_per_collision": [-0.2, -1.1, -2.0, -2.7], "ωB97M-V_limited_at_300_°C_by": "a saddle", "ωB97M-V_tunnelling_factor_at_the_highest_saddle": [1.0, 1.0, 1.0, 1.0]}, "doubts": ["Some of these results are doubtful; see the notes after them."], "notes_on_the_results": {"doubts": ["Its highest saddle lies below the free reactants in electronic energy, where transition-state theory overstates the rate. No barrier was sought on the way into the complex before it."]}, "run_times": ["search over shapes, conformers and spins, with the learned potential OrbMol-v2, 4 runs (5 to 10 atoms): 13 to 21 s each on 4 vCPUs (AMD EPYC, Intel Xeon).", "ωB97X-D3(BJ) relaxations and vibrations, and single points in four functionals, in PySCF, 2 runs (10 atoms): 844 to 1,721 s each on 16 vCPUs (AMD EPYC).", "ωB97X-D3(BJ) relaxations and vibrations, and single points in four functionals, in PySCF (5 atoms): 66 s on 4 vCPUs (AMD EPYC).", "ωB97X-D3(BJ) relaxations and vibrations, and single points in four functionals, in PySCF (5 atoms): 83 s on 8 vCPUs (Intel Xeon).", "search for a reaction's path, with the learned potential OrbMol-v2, 2 runs (15 atoms): 261 to 378 s each on 16 vCPUs (AMD EPYC, Intel Xeon).", "ωB97X-D3(BJ) saddle search and vibrations, and single points in four functionals, in PySCF, 2 runs (15 atoms): 1,537 to 2,000 s each on 32 vCPUs (AMD EPYC).", "ωB97X-D3(BJ) relaxation of a complex, its vibrations, and single points in four functionals, in PySCF, 2 runs (15 atoms): 2,466 to 2,537 s each on 32 vCPUs (AMD EPYC, Intel Xeon).", "CCSD(T) in a triple-zeta basis, and MP2 in that and a quadruple-zeta one, in PySCF, 2 runs (10 atoms): 2,489 to 4,893 s each on 32 vCPUs (Intel Xeon).", "CCSD(T) in a triple-zeta basis, and MP2 in that and a quadruple-zeta one, in PySCF, 2 runs (5 atoms): 63 to 143 s each on 4 vCPUs (AMD EPYC)."]}